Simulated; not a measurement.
{"material": "Im-3m Mo(110) on Cmcm InVO₄(001)", "family": "metals on semiconductors and insulators", "design": {"substrate": "InVO4", "film": "Mo", "fit": 1}, "method": "One abrupt interface between two stoichiometric slabs in vacuum, at 0 K, with the film strained to the substrate. Indices are on the axes of each space group's standard setting. Each crystal was relaxed beforehand in r²SCAN+rVV10 in VASP. The learned potential PET-MAD ranked its faces and endings, and with D3 chose the arrangement, and but for magnetic metals and some other magnets set the film's thinning and inner displacements and each slab's far face, which DFT holds as they are. r²SCAN+rVV10 in our DFT code (PAW, 480 eV, dipole correction) relaxed up to 6 Å on each side of the interface, and the same atoms of each slab alone, for up to three pairs of endings. The values are those of the pair with the highest work of separation less the cost of its two cuts, which is the potential's less what the bare slabs gain in DFT. Band edges are those of the unstrained bulk crystals in HSE06, plus any spin–orbit shift from r²SCAN in VASP, lined up by the atoms' potentials in each slab's middle, and followed to the interface along any field there.", "check_against_measurements": {"summary": "The barriers were compared with published measurements on 249 pairs, whatever face was measured and with a pair's two barriers related by its measured gap, and were 0.45 eV off for electrons and 0.53 for holes (root mean square), with the largest misses on wide gaps. Their differences between two substrates under one metal beat predicting none, though for electrons only narrowly without the gaps of over 5 eV, but those between two metals on one substrate didn't: they were 0.44 eV off against 0.38, though 70% of those measured at 0.2 eV or more had the right sign. The works were compared with those of 62 pairs, mostly from liquid drops on ceramics or glass and then raised by 28% (the median by which the solid metals' calculated surface energies exceed their liquids' measured surface tensions), and were 0.76 J/m² too high on average, most of all on nitrides, SiC and diamond, and their differences were worse than predicting none (1.04 against 0.54 J/m²). The dipole is unchecked. Where two metals' barriers were calculated to differ by 0.65 eV or more, the measured difference was typically a third of that, so a ranking of metals is the calculation's, and may not hold in real contacts. The 25 electron barriers that were calculated at 0.6 eV or less, with 1.5 eV or more for holes, were 0.5 eV too low on average. About a fifth of the library was added after this comparison: most of its magnets, ordered alloys and semimetals, every crystal of over 24 atoms, and those with Pr, Nd or a noble gas. Eleven electron barriers with those metals, seven of them Cr's, were then 0.77 eV off, or 0.43 without Cr on BN, which was 2.2 eV too low. Three more were stopped unfinished.", "properties": {"electron barrier": {"bar": "missed, with an error in a change of substrate of 0.63 eV, against a bar of 0.40 and 1.31 for predicting no change", "least_change_taken_as_resolved": "0.65 eV"}, "hole barrier": {"bar": "missed, with an error in a change of substrate of 0.80 eV, against a bar of 0.40 and 1.71 for predicting no change", "least_change_taken_as_resolved": "0.8 eV"}}, "failed": {"a barrier's change between two metals on one substrate": "an error of 0.44 eV, against a bar of 0.40 and 0.38 for predicting no change", "work of separation": "an error in a change of 1.04 J/m², against a bar of 0.45 and 0.54 for predicting no change"}}, "warnings": ["Nothing tests how far the two crystals would react in time, or whether this interface could be grown. Other faces, endings or oxygen contents can give very different values."], "caution": "Some of these results are doubtful; see the notes after them.", "substrate": {"formula": "InVO4", "space_group": "Cmcm", "lattice_lengths_A": [5.751, 8.446, 6.621], "face": "(001)", "cells_in_the_ending": 2, "outer_planes_before_relaxing": "InO₂, V₂O₄ at 1.7 Å", "on_the_relaxed_bare_face": "each element's outermost atom lies at a depth of 0.0 Å for O, 0.4 Å for In and 1.6 Å for V", "hse06_gap_eV": 4.65, "r2scan_rvv10_gap_without_spin_orbit_coupling_eV": 3.53, "spin_orbit_coupling_included": true, "bare_ionisation_energy_eV": 7.87, "bare_electron_affinity_eV": 3.22}, "film": {"formula": "Mo", "space_group": "Im-3m", "lattice_lengths_A": [3.149, 3.149, 3.149], "face": "(110)", "cells_in_the_ending": 1, "outer_planes_before_relaxing": "Mo, Mo at 2.2 Å", "note": "The lattice lengths are the unstrained crystal's, and the bare levels the strained film's.", "bare_work_function_eV": 4.64}, "fit": "7 cells of Mo(110) on 2 of InVO₄(001), with [1-13] along [110], in 48.6 Å² and 114 atoms; the film is strained by +2.4% and −3.3% in the plane and +0.4% along its normal", "values": {"electron_barrier_eV": 0.67, "hole_barrier_eV": 3.98, "work_of_separation_J_per_m2": 2.21, "shortest_distance_across_A": 2.12, "interface_dipole_eV": 0.74}, "standard_errors": {}, "definitions": {"electron_barrier_eV": "The substrate's conduction edge less the Fermi level.", "hole_barrier_eV": "The Fermi level less the substrate's valence edge.", "work_of_separation_J_per_m2": "The energy to part the interface into two relaxed slabs, with the film still strained.", "shortest_distance_across_A": "The shortest distance between an atom of the substrate and one of the film.", "interface_dipole_eV": "How far joining raises the film's levels against the substrate's, from where a common vacuum level puts them."}, "search": ["the learned potential PET-MAD, with D3's dispersion, relaxed 32 placings, and has a work of separation of 2.17 J/m² for this one", "InVO₄(001) is made neutral by a partly filled outer plane, and ends, before relaxing and in 2 cells of its face, in InO₂, V₂O₄ at 1.7 Å"], "other_endings": [], "bonding": "shortest distance across 2.12 Å (Mo–O, the film's atom first); contacts within 1.17 times their covalent radii and 0.7 Å of both atoms' shortest: Mo–O 12.4 per nm² at 2.12–2.30 Å, Mo–In 4.1 per nm² at 2.71–2.77 Å", "structure": {"cell_A": [[-1.872, 4.754, 0.0], [-8.346, -4.754, 0.0], [0.0, 0.0, 46.08]], "symbols": "In O O V O O V O O O O In In O O V O O V O O O O In In O O V O O V O O O O In In O O V O O V O O O O In In O O V O O V O O O O In In O O V O O V O O O O In Mo Mo Mo Mo Mo Mo Mo Mo Mo Mo Mo Mo Mo Mo Mo Mo Mo Mo Mo Mo Mo Mo Mo Mo Mo Mo Mo Mo Mo Mo Mo Mo Mo Mo Mo Mo Mo Mo Mo Mo Mo Mo", "substrate_atoms": 72, "positions_from_the_learned_potential_A": [[-8.17, -4.29, 7.06], [-1.65, 1.27, 6.8], [-8.13, 0.96, 6.62], [-2.45, 1.82, 8.27], [-4.03, 1.29, 8.37], [-2.26, 3.63, 8.29], [-5.92, -3.01, 8.22], [-7.53, -3.29, 8.87], [-5.58, -1.38, 8.26], [-1.74, 1.19, 9.63], [-6.76, 0.97, 9.26], [-0.04, 0.01, 10.16], [-5.03, -0.01, 9.82], [-3.34, -1.17, 10.3], [-8.5, -1.14, 10.37], [-4.48, 3.01, 11.68], [-2.83, 3.67, 11.71], [-4.54, 1.26, 11.62], [-7.67, -1.69, 11.69], [-6.04, -1.01, 11.62], [-7.73, -3.47, 11.75], [-3.36, -1.19, 13.05], [-8.47, -1.19, 13.05], [0.0, 0.0, 13.34], [-5.11, 0.0, 13.34], [-1.75, 1.19, 13.62], [-6.86, 1.19, 13.62], [-2.53, 1.72, 14.99], [-4.17, 1.05, 14.99], [-2.51, 3.49, 14.99], [-5.77, -3.03, 14.99], [-7.41, -3.7, 14.99], [-5.75, -1.26, 14.99], [-1.75, 1.19, 16.36], [-6.86, 1.19, 16.36], [0.0, 0.0, 16.65], [-5.11, 0.0, 16.65], [-3.36, -1.19, 16.93], [-8.47, -1.19, 16.93], [-4.45, 3.03, 18.3], [-2.81, 3.7, 18.3], [-4.47, 1.26, 18.3], [-7.69, -1.72, 18.3], [-6.05, -1.05, 18.3], [-7.71, -3.49, 18.3], [-3.36, -1.19, 19.67], [-8.47, -1.19, 19.67], [0.0, 0.0, 19.96], [-5.11, 0.0, 19.96], [-1.75, 1.19, 20.24], [-6.86, 1.19, 20.24], [-2.5, 1.72, 21.62], [-4.15, 1.03, 21.66], [-2.43, 3.48, 21.64], [-5.78, -3.04, 21.6], [-7.41, -3.71, 21.64], [-5.7, -1.26, 21.65], [-1.71, 1.14, 22.97], [-6.9, 1.16, 22.97], [-8.33, -4.74, 23.31], [-5.14, 0.03, 23.24], [-3.55, -0.55, 24.64], [-8.65, -1.2, 24.03], [-4.32, 3.07, 25.28], [-2.88, 3.35, 24.55], [-4.95, 1.54, 24.86], [-7.68, -1.84, 25.19], [-6.13, -1.11, 24.82], [-7.66, -3.49, 24.93], [-3.99, 3.11, 27.09], [-8.1, -1.5, 26.97], [-5.0, -0.07, 26.34], [-4.52, 2.51, 39.46], [-3.39, 1.48, 37.34], [-4.52, 2.5, 35.11], [-3.38, 1.49, 32.88], [-4.49, 2.5, 30.66], [-3.4, 1.51, 28.45], [-5.3, -2.93, 39.46], [-6.04, 0.8, 37.34], [-5.3, -2.93, 35.11], [-6.05, 0.8, 32.88], [-5.33, -2.92, 30.69], [-6.11, 0.86, 28.65], [-4.91, -0.21, 39.46], [-3.78, -1.23, 37.34], [-4.91, -0.21, 35.11], [-3.78, -1.23, 32.9], [-4.9, -0.22, 30.66], [-3.78, -1.3, 28.47], [-7.95, -3.61, 39.46], [-8.69, 0.13, 37.34], [-7.96, -3.61, 35.11], [-8.7, 0.12, 32.88], [-7.94, -3.6, 30.63], [-8.62, 0.11, 28.39], [-7.56, -0.89, 39.46], [-6.43, -1.91, 37.34], [-7.57, -0.89, 35.11], [-6.44, -1.91, 32.9], [-7.58, -0.9, 30.61], [-6.43, -1.91, 28.4], [-2.26, 0.47, 39.46], [-1.13, -0.55, 37.34], [-2.26, 0.46, 35.11], [-1.13, -0.55, 32.87], [-2.25, 0.45, 30.64], [-1.09, -0.46, 28.52], [-1.87, 3.18, 39.46], [-9.08, -2.59, 37.34], [-1.87, 3.18, 35.11], [-9.08, -2.59, 32.87], [-1.85, 3.19, 30.61], [-9.1, -2.67, 28.48]], "relaxed_positions_A": [[-8.17, -4.29, 7.06], [-1.65, 1.27, 6.8], [-8.13, 0.96, 6.62], [-2.45, 1.82, 8.27], [-4.03, 1.29, 8.37], [-2.26, 3.63, 8.29], [-5.92, -3.01, 8.22], [-7.53, -3.29, 8.87], [-5.58, -1.38, 8.26], [-1.74, 1.19, 9.63], [-6.76, 0.97, 9.26], [-0.04, 0.01, 10.16], [-5.03, -0.01, 9.82], [-3.34, -1.17, 10.3], [-8.5, -1.14, 10.37], [-4.48, 3.01, 11.68], [-2.83, 3.67, 11.71], [-4.54, 1.26, 11.62], [-7.67, -1.69, 11.69], [-6.04, -1.01, 11.62], [-7.73, -3.47, 11.75], [-3.36, -1.19, 13.05], [-8.47, -1.19, 13.05], [0.0, 0.0, 13.34], [-5.11, 0.0, 13.34], [-1.75, 1.19, 13.62], [-6.86, 1.19, 13.62], [-2.53, 1.72, 14.99], [-4.17, 1.05, 14.99], [-2.51, 3.49, 14.99], [-5.77, -3.03, 14.99], [-7.41, -3.7, 14.99], [-5.75, -1.26, 14.99], [-1.75, 1.19, 16.36], [-6.86, 1.19, 16.36], [0.0, 0.0, 16.65], [-5.11, 0.0, 16.65], [-3.36, -1.19, 16.93], [-8.47, -1.19, 16.93], [-4.45, 3.03, 18.3], [-2.81, 3.7, 18.3], [-4.47, 1.26, 18.3], [-7.69, -1.72, 18.3], [-6.05, -1.05, 18.3], [-7.71, -3.49, 18.3], [-3.36, -1.19, 19.67], [-8.47, -1.19, 19.67], [0.0, 0.0, 19.96], [-5.11, 0.0, 19.96], [-1.75, 1.19, 20.24], [-6.86, 1.19, 20.24], [-2.5, 1.72, 21.62], [-4.16, 1.04, 21.64], [-2.44, 3.48, 21.61], [-5.79, -3.02, 21.59], [-7.42, -3.69, 21.6], [-5.7, -1.25, 21.63], [-1.7, 1.13, 22.95], [-6.92, 1.16, 22.95], [-8.3, -4.75, 23.31], [-5.15, 0.05, 23.26], [-3.54, -0.48, 24.63], [-8.61, -1.26, 23.92], [-4.3, 3.1, 25.23], [-2.86, 3.31, 24.47], [-5.01, 1.58, 24.85], [-7.68, -1.87, 25.13], [-6.13, -1.1, 24.82], [-7.61, -3.53, 24.91], [-4.01, 3.16, 27.03], [-8.1, -1.53, 26.91], [-5.01, -0.04, 26.33], [-4.52, 2.51, 39.45], [-3.39, 1.49, 37.34], [-4.52, 2.51, 35.1], [-3.39, 1.49, 32.88], [-4.5, 2.51, 30.67], [-3.43, 1.53, 28.47], [-5.3, -2.92, 39.45], [-6.04, 0.81, 37.34], [-5.3, -2.93, 35.1], [-6.05, 0.8, 32.89], [-5.32, -2.92, 30.7], [-6.1, 0.82, 28.66], [-4.91, -0.21, 39.45], [-3.78, -1.23, 37.34], [-4.91, -0.21, 35.1], [-3.78, -1.23, 32.89], [-4.91, -0.23, 30.68], [-3.77, -1.27, 28.49], [-7.95, -3.6, 39.45], [-8.69, 0.13, 37.34], [-7.96, -3.61, 35.1], [-8.7, 0.12, 32.88], [-7.94, -3.59, 30.62], [-8.63, 0.06, 28.38], [-7.56, -0.89, 39.45], [-6.43, -1.91, 37.34], [-7.57, -0.89, 35.1], [-6.44, -1.91, 32.89], [-7.59, -0.91, 30.62], [-6.41, -1.94, 28.41], [-2.26, 0.47, 39.45], [-1.13, -0.55, 37.34], [-2.26, 0.47, 35.1], [-1.12, -0.55, 32.87], [-2.25, 0.46, 30.64], [-1.09, -0.47, 28.48], [-1.87, 3.19, 39.45], [-9.08, -2.59, 37.34], [-1.87, 3.18, 35.1], [-9.08, -2.58, 32.87], [-1.86, 3.18, 30.6], [-9.11, -2.67, 28.45]], "largest_force_eV_per_A": 0.052}, "notes_on_the_results": {"known_limit": "Against measurements of liquid metals on crystals with a gap, this method's works of separation did worse than predicting no change. They are those of ideal, clean faces, and can be many times the measured ones, above all on diamond, SiC and nitrides. ", "warnings": ["The slab of InVO₄ carries a field, by which its levels are put 0.27 eV lower at the interface than in its middle. The values are less sure for that.", "InVO₄'s bare levels, and so the dipole, are those of its partly filled plane, and may be far from a real surface's. So may the line-up, where the crystals hardly bond.", "The joined cell has rearranged, moving an atom of O in InVO₄ by 1.5 Å, and another search could end elsewhere.", "Alone, the slab of InVO₄ has rearranged, moving an atom of O by 1.3 Å. Its bare levels are that slab's, and the work is measured against it."]}, "run_times": ["structure search with the learned potential PET-MAD and D3 (114 atoms): 251 s on 16 vCPUs (AMD EPYC).", "r²SCAN+rVV10 potentials and edges of a bulk crystal in our DFT code (12 atoms): 9 s on 16 vCPUs (AMD EPYC).", "HSE06 band edges of a bulk crystal in our DFT code (12 atoms): 11 s on 16 vCPUs (Intel Xeon).", "r²SCAN+rVV10 relaxation of a slab in our DFT code, 3 runs (42 to 114 atoms): 42 to 423 s each on 16 vCPUs (AMD EPYC, Intel Xeon).", "r²SCAN+rVV10 single point of a slab in our DFT code, 3 runs (42 to 114 atoms): 62 to 286 s each on 16 vCPUs (AMD EPYC, Intel Xeon)."]}